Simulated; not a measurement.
{"material": "P6₃/mmc Ru(10-11) on I-42d ZnSnSb₂(101)", "family": "metals on semiconductors and insulators", "design": {"substrate": "ZnSnSb2", "film": "Ru", "fit": 1}, "method": "One abrupt interface between two stoichiometric slabs in vacuum, at 0 K, with the film strained to the substrate. Indices are on the axes of each space group's standard setting. Each crystal was relaxed beforehand in r²SCAN+rVV10 in VASP. The learned potential PET-MAD ranked its faces and endings, and with D3 chose the arrangement, and but for magnetic metals and some other magnets set the film's thinning and inner displacements and each slab's far face, which DFT holds as they are. r²SCAN+rVV10 in our DFT code (PAW, 480 eV, dipole correction) relaxed up to 6 Å on each side of the interface, and the same atoms of each slab alone, for up to three pairs of endings. The values are those of the pair with the highest work of separation less the cost of its two cuts, which is the potential's less what the bare slabs gain in DFT. Band edges are those of the unstrained bulk crystals in HSE06, plus any spin–orbit shift from r²SCAN in VASP, lined up by the atoms' potentials in each slab's middle, and followed to the interface along any field there.", "check_against_measurements": {"summary": "The barriers were compared with published measurements on 249 pairs, whatever face was measured and with a pair's two barriers related by its measured gap, and were 0.45 eV off for electrons and 0.53 for holes (root mean square), with the largest misses on wide gaps. Their differences between two substrates under one metal beat predicting none, though for electrons only narrowly without the gaps of over 5 eV, but those between two metals on one substrate didn't: they were 0.44 eV off against 0.38, though 70% of those measured at 0.2 eV or more had the right sign. The works were compared with those of 62 pairs, mostly from liquid drops on ceramics or glass and then raised by 28% (the median by which the solid metals' calculated surface energies exceed their liquids' measured surface tensions), and were 0.76 J/m² too high on average, most of all on nitrides, SiC and diamond, and their differences were worse than predicting none (1.04 against 0.54 J/m²). The dipole is unchecked. Where two metals' barriers were calculated to differ by 0.65 eV or more, the measured difference was typically a third of that, so a ranking of metals is the calculation's, and may not hold in real contacts. The 25 electron barriers that were calculated at 0.6 eV or less, with 1.5 eV or more for holes, were 0.5 eV too low on average. About a fifth of the library was added after this comparison: most of its magnets, ordered alloys and semimetals, every crystal of over 24 atoms, and those with Pr, Nd or a noble gas. Eleven electron barriers with those metals, seven of them Cr's, were then 0.77 eV off, or 0.43 without Cr on BN, which was 2.2 eV too low. Three more were stopped unfinished.", "properties": {"electron barrier": {"bar": "missed, with an error in a change of substrate of 0.63 eV, against a bar of 0.40 and 1.31 for predicting no change", "least_change_taken_as_resolved": "0.65 eV"}, "hole barrier": {"bar": "missed, with an error in a change of substrate of 0.80 eV, against a bar of 0.40 and 1.71 for predicting no change", "least_change_taken_as_resolved": "0.8 eV"}}, "failed": {"a barrier's change between two metals on one substrate": "an error of 0.44 eV, against a bar of 0.40 and 0.38 for predicting no change", "work of separation": "an error in a change of 1.04 J/m², against a bar of 0.45 and 0.54 for predicting no change"}}, "known_limit": "Against measurements of liquid metals on crystals with a gap, this method's works of separation did worse than predicting no change. They are those of ideal, clean faces, and can be many times the measured ones, above all on diamond, SiC and nitrides. Our DFT code often warns that a k-mesh, which is shifted off Γ, lacks the crystal's symmetry. For 107 bulk crystals with that warning, the HSE06 gaps were within 0.1 eV of VASP's. Its effect on the slabs is untested.", "warnings": ["Nothing tests how far the two crystals would react in time, or whether this interface could be grown. Other faces, endings or oxygen contents can give very different values."], "caution": "Some of these results are doubtful; see the notes after them.", "substrate": {"formula": "ZnSnSb2", "space_group": "I-42d", "lattice_lengths_A": [6.287, 6.287, 12.616], "face": "(101)", "cells_in_the_ending": 2, "outer_planes_before_relaxing": "Zn, Sb at 0.7 Å, Zn at 1.4 Å, Sb₂ at 2.0 Å", "on_the_relaxed_bare_face": "each element's outermost atom lies at a depth of 0.0 Å for Sb, 0.7 Å for Zn and 2.3 Å for Sn", "hse06_gap_eV": 0.36, "r2scan_rvv10_gap_without_spin_orbit_coupling_eV": 0.23, "spin_orbit_coupling_included": true, "bare_ionisation_energy_eV": 4.51, "bare_electron_affinity_eV": 4.15}, "film": {"formula": "Ru", "space_group": "P6_3/mmc", "lattice_lengths_A": [2.699, 2.699, 4.267], "face": "(10-11)", "cells_in_the_ending": 1, "outer_planes_before_relaxing": "Ru, Ru at 0.3 Å, Ru at 2.1 Å, Ru at 2.4 Å", "note": "The lattice lengths are the unstrained crystal's, and the bare levels the strained film's.", "bare_work_function_eV": 5.08}, "fit": "7 cells of Ru(10-11) on 2 of ZnSnSb₂(101), with [1-10-1] along [010], in 88.6 Å² and 148 atoms; the film is strained by +0.5% and −4.0% in the plane and +1.6% along its normal", "values": {"electron_barrier_eV": 0.45, "hole_barrier_eV": -0.09, "work_of_separation_J_per_m2": 2.69, "shortest_distance_across_A": 2.58, "interface_dipole_eV": 0.48}, "standard_errors": {"electron_barrier_eV": 0.22, "hole_barrier_eV": 0.22, "interface_dipole_eV": 0.38, "shortest_distance_across_A": 0.01}, "definitions": {"electron_barrier_eV": "The substrate's conduction edge less the Fermi level.", "hole_barrier_eV": "The Fermi level less the substrate's valence edge.", "work_of_separation_J_per_m2": "The energy to part the interface into two relaxed slabs, with the film still strained.", "shortest_distance_across_A": "The shortest distance between an atom of the substrate and one of the film.", "interface_dipole_eV": "How far joining raises the film's levels against the substrate's, from where a common vacuum level puts them.", "standard_errors": "Rough allowances for tied endings, a field in a slab, charge in r²SCAN's bands or a semimetal's gap on the k-mesh. They aren't statistical, and leave out the method's own error."}, "search": ["the learned potential PET-MAD, with D3's dispersion, relaxed 64 placings of 2 pairs of endings, and has a work of separation of 2.60 J/m² for this one", "ZnSnSb₂(101) is made neutral by a partly filled outer plane, and ends, before relaxing and in 2 cells of its face, in Zn, Sb at 0.7 Å, Zn at 1.4 Å, Sb₂ at 2.0 Å", "Ru ends, before relaxing and in one cell of its face, in Ru, Ru at 0.3 Å, Ru at 2.1 Å, Ru at 2.4 Å"], "other_endings": ["in the same DFT with ZnSnSb₂ ending in Sb, Zn₂ at 0.7 Å, Sb₂ at 1.3 Å, Sn₂ at 2.1 Å, which ranks 0.05 J/m² behind: electron barrier 0.25 eV, hole barrier 0.11 eV, dipole +1.14 eV and work of separation 2.70 J/m², with a bare ionisation energy of 4.06 eV for ZnSnSb₂ and Ru–Zn nearest across (its joined cell's furthest atom, of Zn, moved 3.21 Å; less sure, for a rearranged joined cell and a rearranged bare slab)", "another pair of endings ties with the first, in this ranking or in the potential's alone, so its values could have come first"], "bonding": "shortest distance across 2.58 Å (Ru–Zn, the film's atom first); contacts within 1.17 times their covalent radii and 0.7 Å of both atoms' shortest: Ru–Zn 7.9 per nm² at 2.58–2.70 Å, Ru–Sb 16.9 per nm² at 2.60–2.89 Å, Ru–Sn 6.8 per nm² at 2.60–2.98 Å", "structure": {"cell_A": [[6.287, 0.0, 0.0], [0.0, 14.096, 0.0], [0.0, 0.0, 48.0]], "symbols": "Zn Sb Zn Sb Sb Sn Sn Sb Sb Sn Sn Sb Sb Zn Zn Sb Sb Zn Zn Sb Sb Sn Sn Sb Sb Sn Sn Sb Sb Zn Zn Sb Sb Zn Zn Sb Sb Sn Sn Sb Sb Sn Sn Sb Sb Zn Zn Sb Sb Zn Zn Sb Sb Sn Sn Sb Sb Sn Sn Sb Sb Zn Sb Zn Ru Ru Ru Ru Ru Ru Ru Ru Ru Ru Ru Ru Ru Ru Ru Ru Ru Ru Ru Ru Ru Ru Ru Ru Ru Ru Ru Ru Ru Ru Ru Ru Ru Ru Ru Ru Ru Ru Ru Ru Ru Ru Ru Ru Ru Ru Ru Ru Ru Ru Ru Ru Ru Ru Ru Ru Ru Ru Ru Ru Ru Ru Ru Ru Ru Ru Ru Ru Ru Ru Ru Ru Ru Ru Ru Ru Ru Ru Ru Ru Ru Ru Ru Ru", "substrate_atoms": 64, "positions_from_the_learned_potential_A": [[3.09, 10.64, 7.79], [1.28, 12.25, 7.09], [2.6, 14.03, 8.48], [1.39, 2.27, 8.46], [4.85, 8.98, 8.58], [2.8, 4.18, 9.92], [6.27, 11.3, 9.42], [4.53, 13.42, 10.16], [1.31, 6.49, 9.86], [6.28, 1.44, 10.78], [3.13, 8.46, 10.79], [4.81, 3.67, 11.75], [1.58, 10.67, 11.68], [0.1, 5.78, 12.13], [3.12, 12.71, 12.24], [1.74, 0.75, 12.92], [4.88, 7.8, 12.92], [3.14, 2.86, 13.62], [0.0, 9.91, 13.62], [1.57, 4.9, 14.17], [4.72, 11.95, 14.17], [3.14, 7.08, 15.03], [0.0, 0.04, 15.03], [4.55, 2.15, 15.73], [1.4, 9.2, 15.73], [0.0, 4.26, 16.43], [3.14, 11.31, 16.43], [4.72, 6.45, 17.29], [1.57, 13.5, 17.29], [0.0, 8.49, 17.84], [3.14, 1.44, 17.84], [1.74, 3.55, 18.54], [4.88, 10.6, 18.54], [3.14, 5.66, 19.25], [0.0, 12.71, 19.25], [1.57, 7.7, 19.8], [4.72, 0.65, 19.8], [3.14, 9.89, 20.65], [0.0, 2.84, 20.65], [4.55, 4.95, 21.36], [1.4, 12.0, 21.36], [0.0, 7.07, 22.06], [3.14, 0.02, 22.06], [4.72, 9.25, 22.91], [1.57, 2.21, 22.91], [0.0, 11.29, 23.47], [3.14, 4.24, 23.47], [1.52, 6.25, 24.27], [5.02, 13.51, 24.07], [3.37, 8.03, 24.85], [6.15, 1.65, 24.88], [1.86, 10.3, 25.31], [4.5, 3.66, 25.58], [3.22, 12.73, 26.03], [5.41, 6.38, 25.91], [4.66, 9.18, 28.4], [1.49, 0.78, 26.8], [1.44, 10.05, 28.1], [2.63, 3.21, 28.02], [5.1, 12.4, 28.34], [2.55, 6.84, 28.43], [1.66, 13.14, 28.7], [5.58, 2.98, 28.55], [6.1, 6.0, 28.38], [5.02, 5.1, 40.91], [4.28, 7.52, 40.63], [2.23, 7.46, 38.92], [4.17, 5.84, 38.61], [3.95, 7.77, 36.85], [5.88, 6.16, 36.5], [3.85, 6.07, 34.76], [3.1, 8.48, 34.43], [5.57, 6.4, 32.69], [3.03, 6.79, 32.3], [2.74, 8.76, 30.55], [4.68, 7.14, 30.23], [4.12, 11.15, 40.91], [3.38, 13.57, 40.63], [1.33, 13.5, 38.92], [3.28, 11.88, 38.61], [3.05, 13.81, 36.85], [4.99, 12.2, 36.5], [2.96, 12.11, 34.79], [2.21, 0.43, 34.46], [4.66, 12.44, 32.71], [2.12, 12.82, 32.41], [1.84, 0.7, 30.72], [3.75, 13.26, 30.37], [0.53, 7.12, 40.91], [6.07, 9.54, 40.63], [4.02, 9.47, 38.92], [5.97, 7.85, 38.61], [5.74, 9.78, 36.85], [1.39, 8.17, 36.5], [5.65, 8.09, 34.76], [4.9, 10.5, 34.44], [1.09, 8.39, 32.68], [4.81, 8.8, 32.31], [4.54, 10.8, 30.59], [0.22, 9.16, 30.29], [5.92, 13.16, 40.91], [5.18, 1.48, 40.63], [3.13, 1.41, 38.92], [5.07, 13.89, 38.61], [4.84, 1.73, 36.85], [0.5, 0.11, 36.5], [4.76, 0.04, 34.79], [4.0, 2.46, 34.45], [0.2, 0.35, 32.74], [3.94, 0.77, 32.37], [3.68, 2.66, 30.6], [5.63, 1.05, 30.35], [2.33, 9.13, 40.91], [1.58, 11.55, 40.63], [5.82, 11.48, 38.92], [1.48, 9.87, 38.61], [1.25, 11.8, 36.85], [3.19, 10.18, 36.5], [1.16, 10.1, 34.78], [0.4, 12.51, 34.45], [2.89, 10.41, 32.69], [0.32, 10.79, 32.34], [0.05, 12.79, 30.72], [2.0, 11.22, 30.35], [1.43, 1.08, 40.91], [0.69, 3.5, 40.63], [4.92, 3.43, 38.92], [0.58, 1.81, 38.61], [0.35, 3.74, 36.85], [2.29, 2.13, 36.5], [0.27, 2.06, 34.79], [5.8, 4.47, 34.43], [2.0, 2.37, 32.74], [5.73, 2.75, 32.34], [5.45, 4.73, 30.62], [1.16, 3.09, 30.37], [3.23, 3.09, 40.91], [2.48, 5.51, 40.63], [0.43, 5.44, 38.92], [2.38, 3.83, 38.61], [2.15, 5.76, 36.85], [4.09, 4.14, 36.5], [2.06, 4.07, 34.78], [1.3, 6.48, 34.43], [3.79, 4.37, 32.69], [1.23, 4.79, 32.33], [0.94, 6.72, 30.62], [2.89, 5.06, 30.3]], "relaxed_positions_A": [[3.09, 10.64, 7.79], [1.28, 12.25, 7.09], [2.6, 14.03, 8.48], [1.39, 2.27, 8.46], [4.85, 8.98, 8.58], [2.8, 4.18, 9.92], [6.27, 11.3, 9.42], [4.53, 13.42, 10.16], [1.31, 6.49, 9.86], [6.28, 1.44, 10.78], [3.13, 8.46, 10.79], [4.81, 3.67, 11.75], [1.58, 10.67, 11.68], [0.1, 5.78, 12.13], [3.12, 12.71, 12.24], [1.74, 0.75, 12.92], [4.88, 7.8, 12.92], [3.14, 2.86, 13.62], [0.0, 9.91, 13.62], [1.57, 4.9, 14.17], [4.72, 11.95, 14.17], [3.14, 7.08, 15.03], [0.0, 0.04, 15.03], [4.55, 2.15, 15.73], [1.4, 9.2, 15.73], [0.0, 4.26, 16.43], [3.14, 11.31, 16.43], [4.72, 6.45, 17.29], [1.57, 13.5, 17.29], [0.0, 8.49, 17.84], [3.14, 1.44, 17.84], [1.74, 3.55, 18.54], [4.88, 10.6, 18.54], [3.14, 5.66, 19.25], [0.0, 12.71, 19.25], [1.57, 7.7, 19.8], [4.72, 0.65, 19.8], [3.14, 9.89, 20.65], [0.0, 2.84, 20.65], [4.55, 4.95, 21.36], [1.4, 12.0, 21.36], [0.0, 7.07, 22.06], [3.14, 0.02, 22.06], [4.72, 9.25, 22.91], [1.57, 2.21, 22.91], [0.0, 11.29, 23.47], [3.14, 4.24, 23.47], [1.52, 6.24, 24.27], [5.03, 13.51, 24.08], [3.41, 8.01, 24.85], [6.13, 1.67, 24.86], [1.87, 10.27, 25.33], [4.51, 3.67, 25.59], [3.19, 12.72, 26.02], [5.43, 6.38, 25.9], [4.67, 9.16, 28.42], [1.53, 0.83, 26.76], [1.49, 9.98, 28.14], [2.61, 3.28, 28.04], [5.11, 12.36, 28.34], [2.53, 6.85, 28.44], [1.64, 13.19, 28.68], [5.56, 2.97, 28.57], [6.07, 6.01, 28.4], [4.98, 5.13, 40.92], [4.24, 7.55, 40.63], [2.19, 7.48, 38.92], [4.13, 5.87, 38.61], [3.91, 7.8, 36.85], [5.84, 6.18, 36.51], [3.83, 6.1, 34.76], [3.08, 8.51, 34.43], [5.57, 6.4, 32.71], [3.02, 6.8, 32.29], [2.76, 8.78, 30.55], [4.71, 7.12, 30.29], [4.08, 11.17, 40.92], [3.34, 13.59, 40.63], [1.29, 13.52, 38.92], [3.23, 11.91, 38.61], [3.01, 13.84, 36.85], [4.95, 12.22, 36.51], [2.93, 12.13, 34.8], [2.18, 0.45, 34.46], [4.65, 12.45, 32.71], [2.1, 12.84, 32.42], [1.85, 0.69, 30.75], [3.76, 13.27, 30.36], [0.49, 7.14, 40.92], [6.03, 9.56, 40.63], [3.98, 9.5, 38.92], [5.93, 7.88, 38.61], [5.7, 9.81, 36.85], [1.35, 8.2, 36.51], [5.63, 8.11, 34.76], [4.87, 10.52, 34.43], [1.09, 8.4, 32.69], [4.79, 8.81, 32.29], [4.55, 10.83, 30.59], [0.23, 9.17, 30.34], [5.88, 13.19, 40.92], [5.14, 1.51, 40.63], [3.09, 1.44, 38.92], [5.03, 13.92, 38.61], [4.8, 1.76, 36.85], [0.46, 0.14, 36.51], [4.73, 0.06, 34.8], [3.98, 2.47, 34.45], [0.18, 0.36, 32.75], [3.93, 0.78, 32.38], [3.69, 2.66, 30.61], [5.65, 1.03, 30.38], [2.29, 9.16, 40.92], [1.54, 11.58, 40.63], [5.78, 11.51, 38.92], [1.44, 9.89, 38.61], [1.21, 11.82, 36.85], [3.15, 10.21, 36.51], [1.14, 10.12, 34.77], [0.38, 12.53, 34.46], [2.88, 10.43, 32.69], [0.3, 10.81, 32.33], [0.05, 12.78, 30.73], [2.01, 11.23, 30.37], [1.39, 1.1, 40.92], [0.64, 3.52, 40.63], [4.88, 3.45, 38.92], [0.54, 1.84, 38.61], [0.31, 3.77, 36.85], [2.25, 2.15, 36.51], [0.24, 2.07, 34.79], [5.78, 4.48, 34.44], [1.99, 2.38, 32.75], [5.73, 2.77, 32.34], [5.46, 4.72, 30.64], [1.18, 3.08, 30.39], [3.19, 3.12, 40.92], [2.44, 5.54, 40.63], [0.39, 5.47, 38.92], [2.34, 3.85, 38.61], [2.11, 5.78, 36.85], [4.05, 4.17, 36.51], [2.04, 4.09, 34.78], [1.29, 6.5, 34.43], [3.8, 4.37, 32.69], [1.23, 4.8, 32.33], [0.96, 6.73, 30.63], [2.91, 5.06, 30.31]], "largest_force_eV_per_A": 0.024}, "notes_on_the_results": {"warnings": ["ZnSnSb₂'s bare levels, and so the dipole, are those of its partly filled plane, and may be far from a real surface's. So may the line-up, where the crystals hardly bond.", "r²SCAN all but closes ZnSnSb₂'s gap, so its edges are less sure.", "The Fermi level has reached r²SCAN's own valence band, whose carriers hold it back, so the barriers are less sure. The edges are read just behind the relaxed atoms.", "A negative barrier's size isn't reliable, since the edges were corrected after the charge had settled, and the k-mesh misses the band's extremum. It means that there is little or no barrier, and that the other is about the gap.", "The joined cell has rearranged, moving an atom of Zn in ZnSnSb₂ by 2.8 Å, and another search could end elsewhere.", "Alone, the slab of ZnSnSb₂ has rearranged, moving an atom of Zn by 1.4 Å. Its bare levels are that slab's, and the work is measured against it."]}, "run_times": ["structure search with the learned potential PET-MAD and D3 (148 atoms): 396 s on 16 vCPUs (AMD EPYC).", "r²SCAN+rVV10 potentials and edges of a bulk crystal in our DFT code (8 atoms): 10 s on 16 vCPUs (AMD EPYC).", "HSE06 band edges of a bulk crystal in our DFT code (8 atoms): 34 s on 16 vCPUs (Intel Xeon).", "r²SCAN+rVV10 relaxation of a slab in our DFT code, 5 runs (64 to 148 atoms): 103 to 1,148 s each on 16 vCPUs (AMD EPYC, Intel Xeon).", "r²SCAN+rVV10 single point of a slab in our DFT code, 2 runs (148 atoms): 236 s each on 60 vCPUs (AMD EPYC, Intel Xeon).", "r²SCAN+rVV10 single point of a slab in our DFT code, 3 runs (64 to 84 atoms): 70 to 93 s each on 16 vCPUs (AMD EPYC)."]}